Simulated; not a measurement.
{"formula": "SrPdPt2O6", "space_group": "Cmmm", "property": "elastic stiffness", "method": {"name": "r²SCAN, from the stresses under strains of about 1% with the atoms relaxed, at 0 K", "program": "dft", "known_error": "In our tests of r²SCAN on semiconductors and insulators without moments, the bulk modulus was typically 6% from the measured one (167 crystals), and the shear modulus 4%, mostly too high (57)."}, "notes": ["The constants are the independent ones, in Voigt's notation, with x along a and y in the plane of a and b.", "The first three moduli are a polycrystal's, as Hill's means of Reuss's and Voigt's bounds, and they give the sound speeds and the Debye temperature. The hydrostatic bulk modulus is a single crystal's, in the limit of zero pressure. The minimum conductivity is Cahill's estimate of what vibrations alone would carry in the same solid fully disordered, at high temperature, and isn't the crystal's.", "An elastically stable crystal can still have unstable vibrations.", "The values leave out spin–orbit coupling."], "caution": "The crystal's structure or ground state is in some doubt; see the notes after the results.", "structure": {"cell": {"a": 7.347, "b": 10.41, "c": 3.219}, "sites": [["Sr", "2a", 0, 0, 0], ["Pd", "2b", 0.5, 0, 0], ["Pt", "4f", 0.25, 0.25, 0.5], ["O", "4j", 0, 0.1731, 0.5], ["O", "8p", 0.202, 0.3676, 0]], "relaxed_in": "r²SCAN", "starting_structure": "a guess, made by putting other elements into another crystal's structure, and relaxing or resizing it with learned potentials"}, "values": {"bulk_modulus_GPa": 194, "shear_modulus_GPa": 62.7, "young_modulus_GPa": 170, "poisson_ratio": 0.35, "elastically_stable": true, "elastic_constants_GPa": {"C11": 366, "C12": 174, "C13": 100, "C22": 303, "C23": 129, "C33": 291, "C44": 35.7, "C55": 40.4, "C66": 81.1}, "density_g_per_cm3": 9.18, "hydrostatic_bulk_modulus_GPa": 193, "bulk_modulus_bounds_GPa": [193, 196], "shear_modulus_bounds_GPa": [56.8, 68.6], "universal_anisotropy_index": 1.1, "bulk_over_shear_modulus": 3.1, "young_moduli_along_x_y_z_GPa": [264, 195, 234], "linear_compressibilities_along_x_y_z_per_TPa": [1.38, 1.54, 2.27], "longitudinal_sound_speed_km_per_s": 5.51, "transverse_sound_speed_km_per_s": 2.61, "mean_sound_speed_km_per_s": 2.94, "debye_temperature_K": 379, "minimum_lattice_thermal_conductivity_W_per_m_K": 1.1}, "ground_state": {"method": "r²SCAN", "program": "dft", "energy_above_hull_meV_per_atom": 1, "magnetic_order": "none"}, "notes_on_the_results": {"notes": ["The remaining notes are on the crystal's structure and ground state.", "In r²SCAN, a gap as narrow as this crystal's is often half the real one, or less."]}, "run_times": {"this_property": ["r²SCAN relaxation in a fixed cell for the elastic constants, 6 runs (10 atoms, 2,541 k-points): from 94 s (3 steps) to 2.5 min (5 steps) on 16 vCPUs (AMD EPYC), summing to 11 min."]}}